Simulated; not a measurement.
{"material": "Pm-3m NiAl(110) on I4/mmm Bi₂O₂Se(103)", "family": "metals on semiconductors and insulators", "design": {"substrate": "Bi2O2Se", "film": "NiAl", "fit": 1}, "method": "One abrupt interface between two stoichiometric slabs in vacuum, at 0 K, with the film strained to the substrate. Indices are on the axes of each space group's standard setting. Each crystal was relaxed beforehand in r²SCAN+rVV10 in VASP. The learned potential PET-MAD ranked its faces and endings, and with D3 chose the arrangement, and but for magnetic metals and some other magnets set the film's thinning and inner displacements and each slab's far face, which DFT holds as they are. r²SCAN+rVV10 in our DFT code (PAW, 480 eV, dipole correction) relaxed up to 6 Å on each side of the interface, and the same atoms of each slab alone, for up to three pairs of endings. The values are those of the pair with the highest work of separation less the cost of its two cuts, which is the potential's less what the bare slabs gain in DFT. Band edges are those of the unstrained bulk crystals in HSE06, plus any spin–orbit shift, lined up by the atoms' potentials in each slab's middle, and followed to the interface along any field there. The spin–orbit shifts of Bi₂O₂Se are HSE06's own, on that build. They're how far the whole zone's edges move, against the mean potential, when the coupling is turned on.", "check_against_measurements": {"summary": "The barriers were compared with published measurements on 249 pairs, whatever face was measured and with a pair's two barriers related by its measured gap, and were 0.45 eV off for electrons and 0.53 for holes (root mean square), with the largest misses on wide gaps. Their differences between two substrates under one metal beat predicting none, though for electrons only narrowly without the gaps of over 5 eV, but those between two metals on one substrate didn't: they were 0.44 eV off against 0.38, though 70% of those measured at 0.2 eV or more had the right sign. The works were compared with those of 62 pairs, mostly from liquid drops on ceramics or glass and then raised by 28% (the median by which the solid metals' calculated surface energies exceed their liquids' measured surface tensions), and were 0.76 J/m² too high on average, most of all on nitrides, SiC and diamond, and their differences were worse than predicting none (1.04 against 0.54 J/m²). The dipole is unchecked. Where two metals' barriers were calculated to differ by 0.65 eV or more, the measured difference was typically a third of that, so a ranking of metals is the calculation's, and may not hold in real contacts. The 25 electron barriers that were calculated at 0.6 eV or less, with 1.5 eV or more for holes, were 0.5 eV too low on average. About a fifth of the library was added after this comparison: most of its magnets, ordered alloys and semimetals, every crystal of over 24 atoms, and those with Pr, Nd or a noble gas. Eleven electron barriers with those metals, seven of them Cr's, were then 0.77 eV off, or 0.43 without Cr on BN, which was 2.2 eV too low. Three more were stopped unfinished.", "properties": {"electron barrier": {"bar": "missed, with an error in a change of substrate of 0.63 eV, against a bar of 0.40 and 1.31 for predicting no change", "least_change_taken_as_resolved": "0.65 eV"}, "hole barrier": {"bar": "missed, with an error in a change of substrate of 0.80 eV, against a bar of 0.40 and 1.71 for predicting no change", "least_change_taken_as_resolved": "0.8 eV"}}, "failed": {"a barrier's change between two metals on one substrate": "an error of 0.44 eV, against a bar of 0.40 and 0.38 for predicting no change", "work of separation": "an error in a change of 1.04 J/m², against a bar of 0.45 and 0.54 for predicting no change"}}, "known_limit": "Against measurements of liquid metals on crystals with a gap, this method's works of separation did worse than predicting no change. They are those of ideal, clean faces, and can be many times the measured ones, above all on diamond, SiC and nitrides. Our DFT code often warns that a k-mesh, which is shifted off Γ, lacks the crystal's symmetry. For 107 bulk crystals with that warning, the HSE06 gaps were within 0.1 eV of VASP's. Its effect on the slabs is untested.", "warnings": ["Nothing tests how far the two crystals would react in time, or whether this interface could be grown. Other faces, endings or oxygen contents can give very different values."], "caution": "Some of these results are doubtful; see the notes after them.", "substrate": {"formula": "Bi2O2Se", "space_group": "I4/mmm", "lattice_lengths_A": [3.884, 3.884, 12.224], "face": "(103)", "cells_in_the_ending": 1, "outer_planes_before_relaxing": "O, BiSe at 0.6 Å, Bi at 0.9 Å, O at 1.4 Å", "on_the_relaxed_bare_face": "each element's outermost atom lies at a depth of 0.0 Å for O, 0.6 Å for Bi and 0.8 Å for Se", "hse06_gap_eV": 0.86, "r2scan_rvv10_gap_without_spin_orbit_coupling_eV": 0.85, "spin_orbit_coupling_included": true, "bare_ionisation_energy_eV": 5.47, "bare_electron_affinity_eV": 4.62}, "film": {"formula": "NiAl", "space_group": "Pm-3m", "lattice_lengths_A": [2.857, 2.857, 2.857], "face": "(110)", "cells_in_the_ending": 1, "outer_planes_before_relaxing": "NiAl, NiAl at 2.0 Å", "on_the_relaxed_bare_face": "each element's outermost atom lies at a depth of 0.0 Å for Al and 0.3 Å for Ni", "note": "The lattice lengths are the unstrained crystal's, and the bare levels the strained film's.", "bare_work_function_eV": 4.81}, "fit": "6 cells of NiAl(110) on 2 of Bi₂O₂Se(103), with [1-10] along [010], in 65.6 Å² and 152 atoms; the film is strained by −1.5% and −3.9% in the plane and +1.2% along its normal", "values": {"electron_barrier_eV": null, "hole_barrier_eV": null, "work_of_separation_J_per_m2": 1.17, "shortest_distance_across_A": 1.81, "interface_dipole_eV": null}, "standard_errors": {"electron_barrier_eV": null, "hole_barrier_eV": null, "interface_dipole_eV": null}, "definitions": {"electron_barrier_eV": "The substrate's conduction edge less the Fermi level.", "hole_barrier_eV": "The Fermi level less the substrate's valence edge.", "work_of_separation_J_per_m2": "The energy to part the interface into two relaxed slabs, with the film still strained.", "shortest_distance_across_A": "The shortest distance between an atom of the substrate and one of the film.", "interface_dipole_eV": "How far joining raises the film's levels against the substrate's, from where a common vacuum level puts them.", "standard_errors": "Rough allowances for tied endings, a field in a slab, charge in r²SCAN's bands or a semimetal's gap on the k-mesh. They aren't statistical, and leave out the method's own error."}, "search": ["the learned potential PET-MAD, with D3's dispersion, relaxed 32 placings, and has a work of separation of 1.24 J/m² for this one", "Bi₂O₂Se ends, before relaxing and in one cell of its face, in O, BiSe at 0.6 Å, Bi at 0.9 Å, O at 1.4 Å", "NiAl ends, before relaxing and in one cell of its face, in NiAl, NiAl at 2.0 Å"], "other_endings": [], "bonding": "shortest distance across 1.81 Å (Al–O, the film's atom first); contacts within 1.17 times their covalent radii and 0.7 Å of both atoms' shortest: Al–O 3.0 per nm² at 1.81–1.86 Å, Ni–O 1.5 per nm² at 2.20 Å, Ni–Se 3.0 per nm² at 2.44–2.53 Å, Al–Se 3.0 per nm² at 2.59–2.78 Å, Ni–Bi 4.6 per nm² at 2.65–2.87 Å, Al–Bi 4.6 per nm² at 2.98–3.09 Å", "structure": {"cell_A": [[3.884, 0.0, 0.0], [0.0, 16.889, 0.0], [0.0, 0.0, 48.0]], "symbols": "O Bi Se Bi O O Bi Se Bi O O Bi Se Bi O O Bi Se Bi O O Bi Se Bi O O Bi Se Bi O O Bi Se Bi O O Bi Se Bi O O Bi Se Bi O O Bi Se Bi O O Bi Se Bi O O Bi Se Bi O O Bi Se Bi O O Bi Se Bi O O Bi Se Bi O O Bi Se Bi O Ni Al Ni Al Ni Al Ni Al Ni Al Ni Al Ni Al Ni Al Ni Al Ni Al Ni Al Ni Al Ni Al Ni Al Ni Al Ni Al Ni Al Ni Al Ni Al Ni Al Ni Al Ni Al Ni Al Ni Al Ni Al Ni Al Ni Al Ni Al Ni Al Ni Al Ni Al Ni Al Ni Al Ni Al Ni Al Ni Al", "substrate_atoms": 80, "positions_from_the_learned_potential_A": [[1.91, 6.69, 7.25], [1.92, 4.45, 7.78], [3.87, 1.99, 8.04], [3.8, 7.52, 8.08], [3.86, 5.38, 8.59], [1.93, 4.14, 9.97], [1.94, 1.85, 10.37], [1.97, 7.63, 10.6], [3.87, 4.98, 10.92], [3.88, 2.8, 11.39], [1.94, 1.41, 12.76], [3.88, 7.6, 13.29], [1.94, 4.96, 13.46], [3.88, 2.32, 13.63], [3.88, 0.07, 14.16], [3.88, 7.17, 15.57], [3.88, 4.92, 16.1], [1.94, 2.28, 16.27], [1.94, 8.08, 16.44], [1.94, 5.83, 16.97], [3.88, 4.49, 18.38], [3.88, 2.24, 18.91], [3.88, 8.04, 19.08], [1.94, 5.4, 19.25], [1.94, 3.15, 19.78], [3.88, 1.81, 21.19], [1.94, 8.0, 21.73], [3.88, 5.36, 21.89], [1.94, 2.72, 22.06], [1.94, 0.47, 22.6], [1.94, 7.66, 24.01], [1.94, 5.48, 24.66], [3.81, 2.64, 25.06], [1.95, 16.77, 24.8], [3.88, 6.38, 25.33], [1.92, 4.9, 26.92], [2.08, 2.82, 27.22], [0.01, 0.21, 28.53], [0.11, 6.22, 28.09], [3.23, 3.4, 29.09], [3.86, 15.13, 7.25], [3.86, 12.89, 7.78], [1.93, 10.44, 8.04], [1.86, 15.97, 8.08], [1.92, 13.82, 8.59], [3.88, 12.58, 9.97], [3.88, 10.29, 10.37], [0.03, 16.08, 10.6], [1.93, 13.43, 10.92], [1.93, 11.24, 11.39], [3.88, 9.85, 12.76], [1.94, 16.04, 13.29], [3.88, 13.4, 13.46], [1.94, 10.76, 13.63], [1.94, 8.51, 14.16], [1.94, 15.61, 15.57], [1.94, 13.36, 16.1], [3.88, 10.72, 16.27], [3.88, 16.53, 16.44], [3.88, 14.27, 16.97], [1.94, 12.93, 18.38], [1.94, 10.68, 18.91], [1.94, 16.49, 19.08], [3.88, 13.85, 19.25], [3.88, 11.59, 19.78], [1.94, 10.25, 21.19], [3.88, 16.44, 21.73], [1.94, 13.81, 21.89], [3.88, 11.17, 22.06], [3.88, 8.91, 22.6], [0.0, 16.05, 24.0], [0.03, 13.5, 24.6], [1.96, 11.21, 24.71], [3.88, 8.57, 24.84], [1.96, 14.64, 25.43], [0.03, 13.29, 26.86], [0.08, 10.66, 27.93], [1.98, 8.4, 27.44], [1.98, 14.02, 27.65], [1.99, 11.91, 28.37], [2.07, 1.82, 40.57], [0.13, 3.23, 40.75], [0.13, 1.82, 38.58], [2.07, 3.23, 38.63], [2.07, 1.82, 36.58], [0.13, 3.23, 36.58], [0.13, 1.83, 34.53], [2.08, 3.22, 34.52], [2.08, 1.82, 32.38], [0.13, 3.23, 32.48], [0.2, 1.76, 30.49], [2.06, 3.3, 30.45], [2.07, 4.64, 40.57], [0.13, 6.04, 40.75], [0.13, 4.64, 38.58], [2.07, 6.04, 38.63], [2.07, 4.64, 36.58], [0.13, 6.04, 36.58], [0.14, 4.62, 34.54], [2.07, 6.04, 34.56], [2.08, 4.63, 32.49], [0.13, 6.05, 32.56], [0.15, 4.79, 30.5], [2.05, 6.13, 30.54], [2.07, 7.45, 40.57], [0.13, 8.86, 40.75], [0.13, 7.45, 38.58], [2.07, 8.86, 38.63], [2.07, 7.45, 36.58], [0.13, 8.86, 36.58], [0.13, 7.46, 34.56], [2.07, 8.87, 34.56], [2.06, 7.49, 32.56], [0.12, 8.88, 32.55], [0.1, 7.49, 30.63], [2.05, 8.86, 30.27], [2.07, 10.27, 40.57], [0.13, 11.67, 40.75], [0.13, 10.27, 38.58], [2.07, 11.67, 38.63], [2.07, 10.27, 36.58], [0.13, 11.67, 36.58], [0.13, 10.26, 34.57], [2.07, 11.65, 34.57], [2.06, 10.27, 32.46], [0.12, 11.65, 32.54], [0.1, 10.26, 30.54], [2.05, 11.69, 30.22], [2.07, 13.08, 40.57], [0.13, 14.49, 40.75], [0.13, 13.08, 38.58], [2.07, 14.49, 38.63], [2.07, 13.08, 36.58], [0.13, 14.49, 36.58], [0.13, 13.07, 34.56], [2.07, 14.5, 34.56], [2.06, 13.02, 32.58], [0.13, 14.48, 32.59], [0.11, 13.07, 30.68], [2.06, 14.43, 30.63], [2.07, 15.9, 40.57], [0.13, 0.42, 40.75], [0.13, 15.89, 38.58], [2.07, 0.41, 38.63], [2.07, 15.89, 36.58], [0.13, 0.41, 36.58], [0.13, 15.92, 34.55], [2.08, 0.43, 34.53], [2.07, 15.92, 32.51], [0.13, 0.42, 32.49], [0.13, 15.78, 30.54], [2.07, 0.34, 30.35]], "relaxed_positions_A": [[1.91, 6.69, 7.25], [1.92, 4.45, 7.78], [3.87, 1.99, 8.04], [3.8, 7.52, 8.08], [3.86, 5.38, 8.59], [1.93, 4.14, 9.97], [1.94, 1.85, 10.37], [1.97, 7.63, 10.6], [3.87, 4.98, 10.92], [3.88, 2.8, 11.39], [1.94, 1.41, 12.76], [3.88, 7.6, 13.29], [1.94, 4.96, 13.46], [3.88, 2.32, 13.63], [3.88, 0.07, 14.16], [3.88, 7.17, 15.57], [3.88, 4.92, 16.1], [1.94, 2.28, 16.27], [1.94, 8.08, 16.44], [1.94, 5.83, 16.97], [3.88, 4.49, 18.38], [3.88, 2.24, 18.91], [3.88, 8.04, 19.08], [1.94, 5.4, 19.25], [1.94, 3.15, 19.78], [3.88, 1.81, 21.19], [1.94, 8.0, 21.73], [3.88, 5.36, 21.89], [1.94, 2.72, 22.06], [1.94, 0.47, 22.6], [1.93, 7.67, 24.0], [1.92, 5.47, 24.67], [3.78, 2.62, 24.95], [1.95, 16.78, 24.8], [3.86, 6.38, 25.31], [1.86, 4.87, 26.83], [2.04, 2.81, 27.19], [0.05, 0.21, 28.52], [0.15, 6.14, 28.17], [3.18, 3.52, 28.97], [3.86, 15.13, 7.25], [3.86, 12.89, 7.78], [1.93, 10.44, 8.04], [1.86, 15.97, 8.08], [1.92, 13.82, 8.59], [3.88, 12.58, 9.97], [3.88, 10.29, 10.37], [0.03, 16.08, 10.6], [1.93, 13.43, 10.92], [1.93, 11.24, 11.39], [3.88, 9.85, 12.76], [1.94, 16.04, 13.29], [3.88, 13.4, 13.46], [1.94, 10.76, 13.63], [1.94, 8.51, 14.16], [1.94, 15.61, 15.57], [1.94, 13.36, 16.1], [3.88, 10.72, 16.27], [3.88, 16.53, 16.44], [3.88, 14.27, 16.97], [1.94, 12.93, 18.38], [1.94, 10.68, 18.91], [1.94, 16.49, 19.08], [3.88, 13.85, 19.25], [3.88, 11.59, 19.78], [1.94, 10.25, 21.19], [3.88, 16.44, 21.73], [1.94, 13.81, 21.89], [3.88, 11.17, 22.06], [3.88, 8.91, 22.6], [-0.0, 16.04, 23.99], [0.03, 13.52, 24.65], [1.95, 11.23, 24.69], [3.87, 8.54, 24.86], [1.96, 14.66, 25.43], [0.03, 13.3, 26.88], [0.1, 10.64, 27.94], [1.94, 8.38, 27.43], [1.97, 14.02, 27.7], [1.99, 11.89, 28.38], [2.1, 1.82, 40.64], [0.16, 3.23, 40.83], [0.16, 1.82, 38.65], [2.1, 3.23, 38.7], [2.1, 1.82, 36.66], [0.16, 3.23, 36.65], [0.16, 1.83, 34.59], [2.1, 3.22, 34.56], [2.12, 1.81, 32.41], [0.17, 3.22, 32.51], [0.25, 1.71, 30.55], [2.12, 3.27, 30.42], [2.1, 4.64, 40.64], [0.16, 6.04, 40.83], [0.16, 4.63, 38.65], [2.1, 6.04, 38.7], [2.1, 4.63, 36.66], [0.16, 6.04, 36.65], [0.16, 4.61, 34.59], [2.1, 6.03, 34.6], [2.11, 4.62, 32.5], [0.15, 6.04, 32.59], [0.2, 4.76, 30.54], [2.08, 6.13, 30.56], [2.1, 7.45, 40.64], [0.16, 8.86, 40.83], [0.16, 7.45, 38.65], [2.1, 8.86, 38.7], [2.1, 7.45, 36.66], [0.16, 8.86, 36.65], [0.15, 7.46, 34.59], [2.09, 8.87, 34.6], [2.08, 7.48, 32.58], [0.14, 8.89, 32.59], [0.12, 7.5, 30.69], [2.07, 8.86, 30.28], [2.1, 10.26, 40.64], [0.16, 11.67, 40.83], [0.16, 10.26, 38.65], [2.1, 11.67, 38.7], [2.1, 10.26, 36.66], [0.16, 11.67, 36.65], [0.16, 10.26, 34.63], [2.1, 11.65, 34.61], [2.08, 10.27, 32.45], [0.14, 11.64, 32.58], [0.12, 10.27, 30.56], [2.07, 11.71, 30.24], [2.1, 13.08, 40.64], [0.16, 14.49, 40.83], [0.16, 13.08, 38.65], [2.1, 14.49, 38.7], [2.1, 13.08, 36.66], [0.16, 14.49, 36.65], [0.15, 13.06, 34.6], [2.1, 14.5, 34.61], [2.09, 13.04, 32.62], [0.15, 14.49, 32.63], [0.14, 13.07, 30.73], [2.1, 14.42, 30.65], [2.1, 15.89, 40.64], [0.16, 0.41, 40.83], [0.16, 15.89, 38.65], [2.1, 0.41, 38.7], [2.1, 15.89, 36.66], [0.16, 0.41, 36.65], [0.16, 15.92, 34.61], [2.1, 0.43, 34.58], [2.1, 15.92, 32.53], [0.17, 0.41, 32.56], [0.17, 15.79, 30.58], [2.12, 0.33, 30.37]], "largest_force_eV_per_A": 0.061}, "notes_on_the_results": {"warnings": ["The Fermi level has reached r²SCAN's own conduction band, whose carriers hold it back, so the barriers are less sure. The edges are read just behind the relaxed atoms.", "The comparison with measurements had no search of the whole zone, and took every spin–orbit shift from r²SCAN, so it doesn't test how the edges of Bi₂O₂Se are found here."], "why_null": "Values of electron_barrier_eV, hole_barrier_eV and interface_dipole_eV that aren't known to be sound are left out."}, "run_times": ["structure search with the learned potential PET-MAD and D3 (152 atoms): 305 s on 16 vCPUs (AMD EPYC).", "r²SCAN+rVV10 potentials and edges of a bulk crystal in our DFT code (5 atoms): 5 s on 16 vCPUs (AMD EPYC).", "HSE06 band edges of a bulk crystal in our DFT code (5 atoms): 6 s on 16 vCPUs (AMD EPYC).", "r²SCAN+rVV10 relaxation of a slab in our DFT code, 3 runs (72 to 152 atoms): 90 to 874 s each on 16 vCPUs (AMD EPYC).", "r²SCAN+rVV10 single point of a slab in our DFT code, 3 runs (72 to 152 atoms): 106 to 444 s each on 16 vCPUs (AMD EPYC, Intel Xeon).", "HSE06 band edges of Bi₂O₂Se, at listed points and over the zone, in our DFT code (5 atoms): 14 s on 16 vCPUs (AMD EPYC).", "HSE06 band edges of Bi₂O₂Se over the zone, without and with spin–orbit coupling, each started from r²SCAN, in our DFT code (5 atoms): 34 s on 16 vCPUs (Intel Xeon)."]}